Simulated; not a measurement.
{"subject": "Diffusion of Si along the coincidence interface of Rh(111) with N-terminated WC-type TaN(0001)", "series": ["Solutes and the host's own atoms diffusing along the coincidence interface of Rh(111) with N-terminated WC-type TaN(0001), in which the moving element changes", "Diffusion of Si along interfaces of Rh (fcc), in which the liner or cap changes"], "method": "Plane-wave PAW r²SCAN, at a cutoff of 510 eV, with no spin–orbit coupling, zero-point energy, tunnelling or entropy. The periodic cell has 187 sites and one defect, 10.7 Å from its images. Its size is fixed, as are the atoms at its second interface, 12.8 Å away through the Rh and 9.9 Å on the other side. The perfect crystal's cell has 108 sites, and meshes that are about as dense. A learned potential proposed the defect's forms and the hops between them, some of several atoms at once, from 4.5 Å into the Rh, where heights are negative, to 1.0 Å beyond the interface. The guest wasn't tried on the sites of the TaN or inside that, where it may lie lower. An optimiser of ours then relaxed on r²SCAN's forces the forms that might be lowest, and the forms and saddles of the lowest routes, aiming at 0.03 eV/Å, on 4 k-points and with a Gaussian smearing of 0.25 eV. Those runs had no spin. It passed by those of the host's hops that the potential, corrected by the case's DFT results, put about 0.3 eV or more under their route's top. For some lesser hop it found only a path that stays under the route's top, and no saddle. Hops in which atoms pass from site to site in a ring round the cell were left out. Each relaxed hop was traced from end to end, in steps that move no atom by more than about 1 Å, so a short one may have no points but its ends and its top. No frequencies were calculated. Each energy is a single point on 25 k-points, with a search for lower electronic states, extrapolated from a smearing of 0.15 eV. There the program solves a few k-points and interpolates to the rest, and the search's trials take a coarser mesh. The other methods are such single points on r²SCAN's deciding structures, on 25 k-points, scaled to their own volume of Rh: PBEsol (480 eV, lengths × 0.9943) and RPBE (480 eV, lengths × 1.0142). Lengths, charges and moments are r²SCAN's. A route is a chain of hops that carries Si on without end, at least partly along the named direction, and its migration barrier is its highest point over that defect's lowest form. A guest and its vacancy or extra atom travel together, within about half the cell's width, so routes on which they part are left out. Each activation energy counts from the lowest state in its own cell, so where the interface binds the mover it can have a higher one than the crystal and still carry more. An activation energy adds the cost of forming that defect from the lowest state of Si in the same cell, with the host's atoms taken from or given to the perfect crystal.", "known_errors": "In random cases without a gap, a second search, twice as hard and on another potential, changed the easiest direction's value by 0.03 eV on average (2% of the mean value), and by over 0.1 eV in 4 of 32, and the other direction's by 0.02 eV on average (1% of the mean value), and by over 0.1 eV in 3 of 32. In tests, mostly of metals' grain boundaries, a new search in a cell of about twice the area changed the easiest direction's value by 0.15 eV on average (8% of the mean value), and by over 0.1 eV in 7 of 12, and the other direction's by 0.13 eV on average (6% of the mean value), and by over 0.1 eV in 3 of 11. One ordered boundary or interface at 0 K isn't a real one, which is more disordered and has many routes.", "lab_check": "This sort missed its lab check, of activation energies along wires' interfaces. Differences between liners or caps were off by 0.39 eV, or 128% of their measured size. Real liners and caps are often amorphous, and ours are crystals.", "clean_interface": {"method": "r²SCAN", "surface_cells_of_wire_and_partner": [16, 13], "angle_between_their_shortest_lattice_vectors_deg": 13.9, "wire_strain_percent": 0, "partner_principal_strains_percent": [1.5, 1.5], "wire_thickness_A": 12.8, "partner_thickness_A": 10.0, "wire_atoms_in_a_full_layer": 16, "wire_atoms_added_at_the_interface": 0, "wires_outer_layers": [{"atoms": 16, "spacing_from_the_partners_first_layer_A": 1.81}], "pairs_across_the_interface": {"Rh-N": {"shortest_A": 1.97, "within_2.56_A": {"pairs_per_nm2": 19.0, "mean_A": 2.11}}, "Rh-Ta": {"shortest_A": 2.96, "within_3.74_A": {"pairs_per_nm2": 33.0, "mean_A": 3.38}}}, "work_of_parting_one_layer_within_the_wire_J_m2": 4.37, "found_by": "learned potentials' searches over translations and the number of the wire's atoms, with the lowest forms relaxed in r²SCAN. The orientation and termination were chosen, and the interface was kept sharp."}, "in_the_perfect_crystal": [{"defect": "Si on a site", "searched": {"PET-MAD": {"starts": 5, "forms": 1}, "r²SCAN": {"forms": 1}}, "forms": [{"form": "A", "Si": {"neighbours_A": {"Rh": [2.66, 2.66, 2.66, 2.66, 2.66, 2.66, 2.66, 2.66, 2.66, 2.66, 2.66, 2.66]}, "next_atom_beyond_those_A": 3.8, "Voronoi_volume_A3": 13.3, "from_the_nearest_Rh_site_A": 0.0, "Bader_charge_e": 0.66}, "over_the_lowest_form_eV": {"r²SCAN": 0.0}}], "lowest_form_over_the_lowest_state_of_Si_here_eV": {"r²SCAN": 0.0, "PBEsol": 0.0, "RPBE": 0.0}}, {"defect": "Si in place of Rh, with one Rh vacancy", "searched": {"PET-MAD": {"starts": 20, "forms": 5, "paths": 9}, "r²SCAN": {"forms": 1, "paths": 2}}, "forms": [{"form": "A", "Si": {"neighbours_A": {"Rh": [2.6, 2.6, 2.6, 2.6, 2.66, 2.66, 2.68, 2.68, 2.68, 2.68, 2.69]}, "next_atom_beyond_those_A": 3.75, "Voronoi_volume_A3": 14.1, "from_the_nearest_Rh_site_A": 0.04, "Bader_charge_e": 0.65}, "emptiest_Rh_site_before_it_was_emptied": {"neighbours_A": {"Rh": [2.69, 2.69, 2.69, 2.69, 2.69, 2.69, 2.69, 2.69, 2.69, 2.69, 2.69, 2.69]}, "next_atom_beyond_those_A": 3.8, "Voronoi_volume_A3": 13.7}, "nearest_atom_to_that_site_now_A": 2.61, "Si_to_that_A": 2.65, "over_the_lowest_form_eV": {"r²SCAN": 0.0}}], "lowest_form_over_the_lowest_state_of_Si_here_eV": {"r²SCAN": 1.71, "PBEsol": 1.93, "RPBE": 1.59}, "main_hops": [{"hop": 1, "between_forms": ["A", "A"], "atoms_that_move_A": [["Si", 2.61]], "Si_at_the_top": {"neighbours_A": {"Rh": [2.32, 2.32, 2.32, 2.32]}, "next_atom_beyond_those_A": 2.95, "Voronoi_volume_A3": 16.3, "Bader_charge_e": 1.23}, "top_over_its_two_ends_eV": {"r²SCAN": [0.42, 0.42]}, "top_over_the_lowest_form_eV": {"r²SCAN": 0.42}}, {"hop": 2, "between_forms": ["A", "A"], "atoms_that_move_A": [["Rh", 2.55]], "Rh_at_the_top": {"neighbours_A": {"Si": [2.28], "Rh": [2.44, 2.51, 2.71, 2.71, 2.72]}, "next_atom_beyond_those_A": 3.19, "Voronoi_volume_A3": 17.2, "Bader_charge_e": -0.29}, "top_over_its_two_ends_eV": {"r²SCAN": [1.15, 1.15]}, "top_over_the_lowest_form_eV": {"r²SCAN": 1.15}}], "lowest_route_in_any_direction": {"hops_in_a_repeat": 4, "repeat_A": 2.69, "highest_hop": 2, "migration_barrier_eV": {"r²SCAN": 1.15, "PBEsol": 1.31, "RPBE": 1.03}}}, {"defect": "Si as an interstitial, or on a site beside an interstitial Rh atom", "not_calculated": "The learned potential put this defect's forms, and any routes that it found, over 1 eV above another's."}], "at_the_interface": [{"defect": "Si on a site", "searched": {"PET-MAD": {"starts": 28, "forms": 12}, "r²SCAN": {"forms": 4}}, "forms": [{"form": "A", "Si": {"height_A": -0.89, "neighbours_A": {"N": [1.8]}, "next_atom_beyond_those_A": 2.6, "Voronoi_volume_A3": 12.2, "from_the_nearest_Rh_site_A": 0.09, "Bader_charge_e": 1.24}, "over_the_lowest_form_eV": {"r²SCAN": 0.0}}, {"form": "B", "Si": {"height_A": -0.9, "neighbours_A": {"N": [1.82]}, "next_atom_beyond_those_A": 2.5, "Voronoi_volume_A3": 12.1, "from_the_nearest_Rh_site_A": 0.16, "Bader_charge_e": 1.29}, "over_the_lowest_form_eV": {"r²SCAN": 0.05}}], "lowest_form_over_the_lowest_state_of_Si_here_eV": {"r²SCAN": 0.0, "PBEsol": 0.0, "RPBE": 0.0}}, {"defect": "Si in place of Rh, with one Rh vacancy", "searched": {"PET-MAD": {"starts": 292, "forms": 271, "paths": 297}, "r²SCAN": {"forms": 22, "paths": 12, "further_tops_looked_at": 7}}, "forms": [{"form": "A", "Si": {"height_A": -0.9, "neighbours_A": {"N": [1.8]}, "next_atom_beyond_those_A": 2.58, "Voronoi_volume_A3": 12.2, "from_the_nearest_Rh_site_A": 0.11, "Bader_charge_e": 1.25}, "emptiest_Rh_site_before_it_was_emptied": {"height_A": -0.95, "neighbours_A": {"N": [2.15]}, "next_atom_beyond_those_A": 2.58, "Voronoi_volume_A3": 13.0}, "nearest_atom_to_that_site_now_A": 2.21, "Si_to_that_A": 4.72, "over_the_lowest_form_eV": {"r²SCAN": 0.0}}, {"form": "B", "Si": {"height_A": -0.93, "neighbours_A": {"N": [1.82]}, "next_atom_beyond_those_A": 2.44, "Voronoi_volume_A3": 12.9, "from_the_nearest_Rh_site_A": 0.11, "Bader_charge_e": 1.33}, "emptiest_Rh_site_before_it_was_emptied": {"height_A": -0.95, "neighbours_A": {"N": [2.15]}, "next_atom_beyond_those_A": 2.58, "Voronoi_volume_A3": 13.0}, "nearest_atom_to_that_site_now_A": 2.2, "Si_to_that_A": 2.59, "over_the_lowest_form_eV": {"r²SCAN": 0.04}}, {"form": "C", "Si": {"height_A": -0.87, "neighbours_A": {"N": [1.82]}, "next_atom_beyond_those_A": 2.48, "Voronoi_volume_A3": 12.0, "from_the_nearest_Rh_site_A": 0.17, "Bader_charge_e": 1.34}, "emptiest_Rh_site_before_it_was_emptied": {"height_A": -0.94, "neighbours_A": {"N": [1.98]}, "next_atom_beyond_those_A": 2.63, "Voronoi_volume_A3": 12.9}, "nearest_atom_to_that_site_now_A": 1.94, "Si_to_that_A": 2.81, "over_the_lowest_form_eV": {"r²SCAN": 0.87}}, {"form": "D", "Si": {"height_A": -0.98, "neighbours_A": {"N": [1.85]}, "next_atom_beyond_those_A": 2.51, "Voronoi_volume_A3": 12.9, "from_the_nearest_Rh_site_A": 0.07, "Bader_charge_e": 1.29}, "emptiest_Rh_site_before_it_was_emptied": {"height_A": -0.93, "neighbours_A": {"N": [1.98]}, "next_atom_beyond_those_A": 2.64, "Voronoi_volume_A3": 12.9}, "nearest_atom_to_that_site_now_A": 1.96, "Si_to_that_A": 2.73, "over_the_lowest_form_eV": {"r²SCAN": 0.91}}], "lowest_form_over_the_lowest_state_of_Si_here_eV": {"r²SCAN": 0.19, "PBEsol": 0.36, "RPBE": 0.07}, "main_hops": [{"hop": 1, "between_forms": ["C", "D"], "atoms_that_move_A": [["Si", 2.85]], "Si_at_the_top": {"height_A": -0.62, "neighbours_A": {"N": [1.8]}, "next_atom_beyond_those_A": 2.3, "Voronoi_volume_A3": 13.7, "Bader_charge_e": 1.64}, "top_over_its_two_ends_eV": {"r²SCAN": [0.84, 0.79]}, "top_over_the_lowest_form_eV": {"r²SCAN": 1.7}}], "lowest_route_along_[-101]": {"hops_in_a_repeat": 18, "repeat_A": {"[-101]": 10.75, "[1-21]": 0.0}, "highest_hop": 1, "migration_barrier_eV": {"r²SCAN": 1.7, "PBEsol": 1.74, "RPBE": 1.69}}, "lowest_route_along_[1-21]": {"hops_in_a_repeat": 18, "repeat_A": {"[-101]": 5.37, "[1-21]": 9.31}, "highest_hop": 1, "migration_barrier_eV": {"r²SCAN": 1.7, "PBEsol": 1.74, "RPBE": 1.69}}}, {"defect": "Si as an interstitial, or on a site beside an interstitial Rh atom", "not_calculated": "The learned potential put this defect's forms, and any routes that it found, over 1 eV above another's."}], "result": {"in the perfect crystal": {"carried_in_r²SCAN_by": "Si in place of Rh, with one Rh vacancy", "activation_energy_eV": {"r²SCAN": 2.85, "PBEsol": 3.24, "RPBE": 2.62}}, "along [-101]": {"carried_in_r²SCAN_by": "Si in place of Rh, with one Rh vacancy", "activation_energy_eV": {"r²SCAN": 1.89, "PBEsol": 2.1, "RPBE": 1.76}}, "along [1-21]": {"carried_in_r²SCAN_by": "Si in place of Rh, with one Rh vacancy", "activation_energy_eV": {"r²SCAN": 1.89, "PBEsol": 2.1, "RPBE": 1.76}}, "segregation_energy_eV_negative_if_bound": {"r²SCAN": -0.28, "PBEsol": -0.39, "RPBE": -0.3}, "easiest_top_over_the_lowest_state_in_the_perfect_crystal_eV": {"r²SCAN": 1.61, "PBEsol": 1.71, "RPBE": 1.46}, "easiest_direction_less_the_perfect_crystal_eV": {"r²SCAN": -0.96, "PBEsol": -1.14, "RPBE": -0.86}, "agreement": "The methods agree on the sign. In r²SCAN, PBEsol and RPBE the activation energy is lower along the interface. They span 0.28 eV, or 25% of the largest.", "with_the_segregation_energy_counted": {"about": "That difference plus the segregation energy is the change in the activation energy of the flux of Si, while it's dilute and in equilibrium with the perfect crystal. A strongly bound one soon fills its sites, and then gains less.", "easiest_direction_less_the_perfect_crystal_eV": {"r²SCAN": -1.24, "PBEsol": -1.53, "RPBE": -1.16}, "agreement": "The methods agree on the sign. In r²SCAN, PBEsol and RPBE that flux has a lower activation energy along the interface. They span 0.37 eV, or 24% of the largest."}, "log10_rates": {"about": "The common logarithm of (kT/h) exp(−E/kT), per second, with that activation energy as E. The prefactor is assumed, and entropies and correlation are left out, so it may be off by a few powers of ten.", "at_100_C": {"easiest direction": {"r²SCAN": -12.6, "PBEsol": -15.5, "RPBE": -10.9, "spread": 4.6}, "perfect crystal": {"r²SCAN": -25.6, "PBEsol": -30.9, "RPBE": -22.5, "spread": 8.4}}, "at_400_C": {"easiest direction": {"r²SCAN": -1.0, "PBEsol": -2.6, "RPBE": -0.0, "spread": 2.6}, "perfect crystal": {"r²SCAN": -8.2, "PBEsol": -11.1, "RPBE": -6.5, "spread": 4.6}}}}, "structures": {"of": "Si in place of Rh, with one Rh vacancy, at the interface, relaxed in r²SCAN", "cell_A": [[10.7495, 0.0, 0.0], [-5.3747, 9.3093, 0.0], [-5.3747, 3.1031, 22.7178]], "interface_at_z_A": 11.36, "symbols": "Ta Ta Ta Ta Ta Ta Ta Ta Ta Ta Ta Ta Ta N N N N N N N N N N N N N Rh Rh Rh Rh Rh Rh Rh Rh Rh Rh Rh Rh Rh Rh Rh Rh N N N N N N N N N N N N N Ta Ta Ta Ta Ta Ta Ta Ta Ta Ta Ta Ta Ta N N N N N N N N N N N N N Ta Ta Ta Ta Ta Ta Ta Ta Ta Ta Ta Ta Ta N N N N N N N N N N N N N Rh Rh Rh Rh Rh Rh Rh Rh Rh Rh Rh Rh Rh Rh Rh Rh Rh Rh Rh Rh Rh Rh Rh Rh Rh Rh Rh Rh Rh Rh Rh Rh Rh Rh Rh Rh Rh Rh Rh Rh Rh Rh Rh Rh Rh Rh Rh Rh Rh Rh Rh Rh Rh Rh Rh Rh Rh Rh Rh Rh Rh Rh Rh Rh Rh Rh Rh Rh Rh Rh Rh Rh Rh Rh Rh Rh Rh Rh Si", "lowest_form_A": [[-6.62, 8.13, 19.21], [-4.56, 5.95, 19.21], [-3.71, 8.82, 19.21], [-2.48, 3.8, 19.22], [-1.65, 6.66, 19.21], [-0.82, 9.54, 19.24], [-5.77, 10.99, 19.21], [0.41, 4.53, 19.25], [1.22, 7.4, 19.22], [-8.69, 10.27, 19.24], [-2.89, 11.7, 19.22], [3.28, 5.26, 19.21], [5.36, 3.09, 19.24], [-4.96, 7.64, 20.31], [-2.95, 5.47, 20.34], [-2.09, 8.3, 20.35], [-0.82, 3.29, 20.44], [-0.05, 6.22, 20.44], [0.83, 9.04, 20.45], [-4.1, 10.46, 20.34], [2.1, 4.08, 20.44], [2.9, 6.97, 20.34], [-6.98, 9.79, 20.35], [-1.27, 11.22, 20.45], [-5.83, 4.81, 20.35], [-9.08, 11.95, 20.45], [-10.26, 12.28, 22.18], [-6.22, 5.25, 22.24], [-7.64, 7.53, 22.23], [-9.04, 9.9, 22.18], [-7.67, 12.32, 22.11], [-3.53, 5.37, 22.23], [-4.96, 7.64, 22.28], [-6.4, 9.91, 22.24], [-5.09, 12.29, 22.23], [-0.87, 5.41, 22.23], [-2.27, 7.74, 22.24], [-3.72, 10.01, 22.23], [-2.29, 12.26, 22.11], [1.81, 5.2, 22.23], [0.44, 7.64, 22.11], [-0.96, 10.03, 22.18], [-4.95, 7.64, 12.25], [-2.94, 5.46, 12.31], [-2.11, 8.29, 12.31], [-0.82, 3.26, 12.22], [-0.02, 6.17, 12.19], [0.83, 9.03, 12.19], [-4.09, 10.41, 12.33], [2.12, 3.98, 12.22], [2.93, 6.91, 12.26], [-6.98, 9.74, 12.29], [4.15, 1.87, 12.24], [4.97, 4.79, 12.28], [7.05, 2.6, 12.19], [-6.63, 8.09, 13.44], [-4.55, 5.93, 13.45], [-3.7, 8.79, 13.48], [-2.47, 3.78, 13.43], [-1.63, 6.62, 13.41], [-0.81, 9.5, 13.41], [-5.76, 10.96, 13.43], [0.43, 4.49, 13.37], [1.24, 7.36, 13.4], [2.08, 10.24, 13.41], [2.5, 2.35, 13.43], [3.3, 5.21, 13.39], [5.39, 3.07, 13.42], [-4.96, 7.61, 14.92], [-2.89, 5.44, 14.92], [-2.05, 8.32, 14.93], [-0.81, 3.31, 14.9], [0.0, 6.17, 14.9], [0.83, 9.05, 14.9], [-4.12, 10.48, 14.94], [2.07, 4.04, 14.91], [2.88, 6.9, 14.91], [-7.03, 9.77, 14.92], [-1.22, 11.2, 14.91], [4.96, 4.74, 14.92], [-3.72, 2.6, 14.9], [-6.62, 8.1, 16.32], [-4.55, 5.94, 16.32], [-3.71, 8.81, 16.33], [-2.48, 3.79, 16.32], [-1.65, 6.65, 16.32], [-0.82, 9.53, 16.33], [-5.78, 10.96, 16.32], [0.42, 4.51, 16.32], [1.24, 7.38, 16.32], [2.07, 10.24, 16.32], [2.49, 2.37, 16.33], [3.3, 5.23, 16.31], [5.38, 3.08, 16.33], [-4.96, 7.62, 17.71], [-2.9, 5.46, 17.72], [-2.06, 8.34, 17.73], [-0.82, 3.33, 17.74], [-0.0, 6.18, 17.74], [0.82, 9.06, 17.75], [-4.12, 10.5, 17.72], [2.06, 4.06, 17.74], [2.88, 6.92, 17.72], [-7.03, 9.78, 17.73], [-1.23, 11.21, 17.75], [4.95, 4.76, 17.73], [-3.72, 2.6, 17.75], [-3.61, 8.43, 1.67], [0.44, 1.45, 1.7], [-0.93, 3.76, 1.71], [-2.3, 6.08, 1.7], [-0.96, 8.42, 1.69], [3.11, 1.47, 1.68], [1.75, 3.79, 1.71], [0.38, 6.1, 1.71], [1.72, 8.44, 1.68], [5.78, 1.45, 1.71], [4.44, 3.8, 1.69], [3.07, 6.13, 1.69], [4.43, 8.45, 1.66], [8.48, 1.44, 1.69], [7.12, 3.75, 1.68], [5.76, 6.1, 1.66], [-2.29, 7.68, 3.88], [1.74, 0.7, 3.89], [0.4, 3.02, 3.89], [-0.95, 5.35, 3.89], [0.4, 7.68, 3.88], [4.43, 0.7, 3.89], [3.09, 3.02, 3.88], [1.75, 5.35, 3.9], [3.09, 7.68, 3.87], [7.12, 0.69, 3.88], [5.78, 3.02, 3.89], [4.43, 5.34, 3.87], [-4.98, 7.67, 3.88], [-0.95, 0.69, 3.87], [-2.3, 3.02, 3.88], [-3.64, 5.35, 3.88], [-0.95, 6.91, 6.07], [-2.28, 9.24, 6.08], [1.74, 2.26, 6.08], [0.4, 4.59, 6.09], [1.73, 6.92, 6.09], [0.4, 9.24, 6.1], [4.42, 2.26, 6.11], [3.07, 4.59, 6.09], [4.42, 6.92, 6.06], [3.08, 9.25, 6.08], [7.11, 2.26, 6.11], [5.75, 4.58, 6.09], [-3.65, 6.91, 6.07], [-4.97, 9.25, 6.07], [-0.95, 2.26, 6.08], [-2.3, 4.58, 6.09], [0.42, 6.17, 8.29], [-0.93, 8.5, 8.28], [3.05, 1.5, 8.3], [1.72, 3.84, 8.33], [3.08, 6.12, 8.29], [1.77, 8.47, 8.29], [5.76, 1.5, 8.29], [4.4, 3.8, 8.31], [5.75, 6.17, 8.28], [4.44, 8.46, 8.26], [8.43, 1.51, 8.28], [7.09, 3.84, 8.3], [-2.28, 6.19, 8.25], [-3.66, 8.48, 8.25], [0.35, 1.52, 8.26], [-0.98, 3.86, 8.28], [0.51, 7.7, 10.51], [-1.02, 10.11, 10.52], [2.9, 3.11, 10.56], [4.45, 5.33, 10.44], [3.16, 7.62, 10.42], [1.73, 10.0, 10.49], [5.78, 3.06, 10.5], [-3.61, 5.5, 10.44], [-6.36, 9.99, 10.43], [-2.33, 3.14, 10.55], [-0.89, 5.52, 10.43], [-2.3, 7.78, 10.4], [-3.76, 10.04, 10.41], [0.27, 3.1, 10.46], [-4.94, 7.72, 10.46]], "top_of_the_easiest_route_A": [[-6.62, 8.13, 19.21], [-4.56, 5.95, 19.21], [-3.71, 8.82, 19.21], [-2.48, 3.8, 19.22], [-1.65, 6.66, 19.21], [-0.82, 9.54, 19.24], [-5.77, 10.99, 19.21], [0.41, 4.53, 19.25], [1.22, 7.4, 19.22], [-8.69, 10.27, 19.24], [-2.89, 11.7, 19.22], [3.28, 5.26, 19.21], [5.36, 3.09, 19.24], [-4.96, 7.64, 20.31], [-2.95, 5.47, 20.34], [-2.09, 8.3, 20.35], [-0.82, 3.29, 20.44], [-0.05, 6.22, 20.44], [0.83, 9.04, 20.45], [-4.1, 10.46, 20.34], [2.1, 4.08, 20.44], [2.9, 6.97, 20.34], [-6.98, 9.79, 20.35], [-1.27, 11.22, 20.45], [-5.83, 4.81, 20.35], [-9.08, 11.95, 20.45], [-10.26, 12.28, 22.18], [-6.22, 5.25, 22.24], [-7.64, 7.53, 22.23], [-9.04, 9.9, 22.18], [-7.67, 12.32, 22.11], [-3.53, 5.37, 22.23], [-4.96, 7.64, 22.28], [-6.4, 9.91, 22.24], [-5.09, 12.29, 22.23], [-0.87, 5.41, 22.23], [-2.27, 7.74, 22.24], [-3.72, 10.01, 22.23], [-2.29, 12.26, 22.11], [1.81, 5.2, 22.23], [0.44, 7.64, 22.11], [-0.96, 10.03, 22.18], [-5.0, 7.6, 12.36], [-2.96, 5.45, 12.32], [-2.12, 8.26, 12.32], [-0.86, 3.2, 12.18], [-0.1, 6.14, 12.25], [0.79, 9.0, 12.18], [-4.15, 10.43, 12.29], [2.09, 4.02, 12.21], [2.88, 6.97, 12.16], [-6.98, 9.64, 12.2], [4.11, 1.88, 12.22], [4.92, 4.79, 12.29], [7.02, 2.57, 12.18], [-6.65, 8.06, 13.49], [-4.59, 5.91, 13.45], [-3.74, 8.8, 13.44], [-2.49, 3.75, 13.42], [-1.68, 6.61, 13.45], [-0.84, 9.5, 13.41], [-5.82, 10.92, 13.42], [0.39, 4.47, 13.39], [1.21, 7.34, 13.4], [2.05, 10.21, 13.4], [2.47, 2.35, 13.42], [3.26, 5.23, 13.42], [5.36, 3.06, 13.41], [-4.98, 7.61, 14.95], [-2.91, 5.44, 14.93], [-2.08, 8.33, 14.93], [-0.84, 3.3, 14.9], [-0.02, 6.16, 14.91], [0.8, 9.04, 14.89], [-4.14, 10.48, 14.92], [2.05, 4.03, 14.9], [2.85, 6.89, 14.91], [-7.06, 9.75, 14.91], [-1.25, 11.19, 14.9], [4.93, 4.74, 14.92], [-3.74, 2.58, 14.89], [-6.64, 8.09, 16.33], [-4.56, 5.94, 16.33], [-3.73, 8.81, 16.32], [-2.49, 3.78, 16.32], [-1.67, 6.65, 16.33], [-0.84, 9.52, 16.32], [-5.8, 10.96, 16.32], [0.4, 4.51, 16.32], [1.22, 7.37, 16.32], [2.05, 10.24, 16.32], [2.47, 2.37, 16.32], [3.28, 5.23, 16.32], [5.36, 3.08, 16.32], [-4.97, 7.62, 17.72], [-2.91, 5.45, 17.72], [-2.07, 8.34, 17.73], [-0.83, 3.32, 17.74], [-0.01, 6.18, 17.74], [0.81, 9.06, 17.75], [-4.13, 10.49, 17.72], [2.05, 4.05, 17.74], [2.86, 6.92, 17.72], [-7.04, 9.78, 17.73], [-1.24, 11.21, 17.75], [4.94, 4.75, 17.73], [-3.73, 2.6, 17.75], [-3.59, 8.44, 1.67], [0.46, 1.46, 1.7], [-0.91, 3.77, 1.71], [-2.28, 6.08, 1.7], [-0.94, 8.43, 1.69], [3.13, 1.48, 1.69], [1.78, 3.8, 1.71], [0.4, 6.1, 1.71], [1.74, 8.45, 1.67], [5.79, 1.46, 1.7], [4.46, 3.81, 1.7], [3.1, 6.14, 1.69], [4.45, 8.46, 1.66], [8.5, 1.44, 1.69], [7.14, 3.76, 1.68], [5.78, 6.11, 1.67], [-2.26, 7.69, 3.88], [1.77, 0.7, 3.9], [0.43, 3.03, 3.89], [-0.92, 5.36, 3.89], [0.44, 7.69, 3.88], [4.47, 0.7, 3.89], [3.12, 3.03, 3.91], [1.78, 5.36, 3.89], [3.13, 7.69, 3.88], [7.15, 0.7, 3.87], [5.81, 3.02, 3.89], [4.47, 5.36, 3.88], [-4.94, 7.69, 3.86], [-0.92, 0.7, 3.88], [-2.26, 3.02, 3.88], [-3.6, 5.36, 3.88], [-0.9, 6.92, 6.08], [-2.24, 9.25, 6.08], [1.78, 2.28, 6.1], [0.44, 4.6, 6.08], [1.79, 6.94, 6.08], [0.45, 9.26, 6.09], [4.47, 2.27, 6.1], [3.12, 4.61, 6.08], [4.47, 6.94, 6.07], [3.13, 9.26, 6.09], [7.16, 2.27, 6.1], [5.8, 4.6, 6.08], [-3.6, 6.93, 6.06], [-4.94, 9.27, 6.08], [-0.91, 2.27, 6.08], [-2.25, 4.59, 6.08], [0.5, 6.21, 8.27], [-0.88, 8.52, 8.28], [3.11, 1.52, 8.3], [1.79, 3.88, 8.34], [3.18, 6.17, 8.3], [1.84, 8.51, 8.28], [5.82, 1.51, 8.27], [4.47, 3.8, 8.28], [5.84, 6.18, 8.23], [4.46, 8.52, 8.33], [8.52, 1.53, 8.31], [7.17, 3.85, 8.28], [-2.22, 6.21, 8.25], [-3.61, 8.52, 8.25], [0.4, 1.55, 8.3], [-0.91, 3.88, 8.28], [2.08, 5.64, 10.6], [0.56, 7.79, 10.49], [-0.94, 10.11, 10.49], [3.0, 3.06, 10.56], [4.63, 5.32, 10.39], [1.84, 10.04, 10.43], [5.88, 3.05, 10.49], [-3.5, 5.45, 10.43], [-4.93, 7.7, 10.37], [-2.22, 3.16, 10.54], [-0.77, 5.56, 10.43], [-2.22, 7.8, 10.41], [-3.72, 10.06, 10.41], [0.36, 3.16, 10.43], [3.66, 8.6, 10.74]]}, "run_times": ["search for forms and paths on the learned potential PET-MAD, 14 runs (107 to 187 atoms): 2 to 1,488 s each on 8 vCPUs (AMD EPYC, Intel Xeon).", "search for forms and paths on the learned potential PET-MAD, 2 runs (186 to 188 atoms): 4,387 to 6,200 s each on 16 vCPUs (AMD EPYC).", "force constants on the learned potential PET-MAD, from which DFT's optimiser starts, 12 runs (186 to 187 atoms): 54 to 480 s each on 8 vCPUs (AMD EPYC, Intel Xeon).", "r²SCAN relaxations of forms, paths and saddles in the DFT code, 14 runs (186 to 187 atoms): 35 to 247 s each on one H100.", "r²SCAN single point, with a search for lower electronic states, in the DFT code, 12 runs (107 to 187 atoms): 37 to 196 s each on one H100.", "PBEsol stresses of the perfect crystal, for its lattice, in the DFT code (1 atoms): 6 s on 16 vCPUs (AMD EPYC).", "PBEsol single point, with a search for lower electronic states, in the DFT code, 8 runs (107 to 187 atoms): 21 to 99 s each on one H100.", "RPBE stresses of the perfect crystal, for its lattice, in the DFT code (1 atoms): 5 s on 16 vCPUs (AMD EPYC).", "RPBE single point, with a search for lower electronic states, in the DFT code, 8 runs (107 to 187 atoms): 23 to 100 s each on one H100.", "r²SCAN single point, with a search for lower electronic states, in the DFT code (187 atoms): 194 s on one H200.", "PBEsol single point, with a search for lower electronic states, in the DFT code, 2 runs (108 to 187 atoms): 21 to 102 s each on one H200.", "RPBE single point, with a search for lower electronic states, in the DFT code, 2 runs (108 to 187 atoms): 22 to 104 s each on one H200.", "r²SCAN relaxations of forms, paths and saddles in the DFT code, 4 runs (107 to 108 atoms): 342 to 453 s each on 8 vCPUs (AMD EPYC, Intel Xeon)."]}